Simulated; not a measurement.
{"formula": "La3MgAlTe7", "space_group": "P6_3", "property": "effective masses", "method": {"name": "r²SCAN+rVV10 without spin–orbit coupling or phonons, as the bare bands' conductivity masses, averaged over each edge's carriers at 300 K", "program": "The DFT code and BoltzTraP2 26.3.1", "known_error": "In our tests against HSE06 with spin–orbit coupling, r²SCAN's mean masses were 8% off for the electrons of 12 semiconductors and 13% off for the holes of nine, which were mostly too light."}, "notes": ["A carrier's mass is the harmonic mean over directions.", "The distance to the next band is the least at one k-point, among the states within 0.1 eV of the edge.", "Spin–orbit coupling on its heavy atoms can change the masses markedly.", "Coordinates of k are in the reciprocal axes of the conventional cell.", "The remaining notes are on the crystal's structure and ground state.", "The gap in r²SCAN+rVV10 is typically 20 to 30% too narrow, by our tests.", "With spin–orbit coupling a gap in r²SCAN+rVV10 is usually too narrow, so it needn't be nearer the real one than the gap without."], "caution": "The crystal's structure or ground state is in some doubt; see the notes after the results.", "values": {"electron_mass_mₑ": 1.3, "electron_masses_by_direction_mₑ": {"in the ab plane": 2.2, "along c": 0.7}, "electron_density_of_states_mass_mₑ": 1.9, "effective_density_of_conduction_states_at_300_K_per_cm3": 6.7e+19, "conduction_bottom_at": "near k = (0, 0, 0.28)", "distance_to_the_next_conduction_band_eV": 0.0, "hole_mass_mₑ": 0.82, "hole_masses_by_direction_mₑ": {"in the ab plane": 1.1, "along c": 0.54}, "hole_density_of_states_mass_mₑ": 1.4, "effective_density_of_valence_states_at_300_K_per_cm3": 4e+19, "valence_top_at": "Γ", "distance_to_the_next_valence_band_eV": 0.0}, "structure": {"cell": {"a": 11.243, "c": 6.983}, "sites": [["La", "6c", 0.1565, 0.3762, 0], ["Mg", "2a", 0, 0, 0.3038], ["Al", "2b", "1/3", "2/3", 0.4111], ["Te", "2b", "1/3", "2/3", 0.7827], ["Te", "6c", 0.1051, 0.2469, 0.5631], ["Te", "6c", 0.0862, 0.565, 0.2707]], "relaxed_in": "r²SCAN+rVV10", "starting_structure": "a guess, made by putting other elements into another crystal's structure, and relaxing or resizing it with learned potentials"}, "ground_state": {"method": "r²SCAN+rVV10", "program": "dft", "energy_above_hull_meV_per_atom": 0, "magnetic_order": "none"}, "notes_on_the_results": {"notes": ["The remaining notes are on the crystal's structure and ground state.", "The ground state's band edges weren't searched for again with spin–orbit coupling, so its gap with that may be too wide."]}, "run_times": {"this_property": ["r²SCAN+rVV10 single point with band energies, 6 runs (24 atoms, 16 k-points): from 24 s (bands at 16 k-points) to 4.4 min (bands at 320 k-points) on 16 vCPUs (AMD EPYC), summing to 16 min.", "r²SCAN+rVV10 single point with band energies (24 atoms, 16 k-points, bands at 2 k-points): 28 s on 4 vCPUs (AMD EPYC).", "BoltzTraP2, band interpolation and Boltzmann transport (24 atoms, 12 bands, 577 irreducible k-points): 11 s on 4 vCPUs (AMD EPYC).", "Together these used 4.2 vCPU-hours."]}}